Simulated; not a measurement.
{"property": "ideal tensile strength", "host": "Ru", "host_structure": "hcp", "load": "tension along [0 0 0 1]", "guest": "Sn on 1 of 16 Ru sites", "cell": "Ru15Sn", "series": ["The ideal strength of hcp Ru in tension along [0 0 0 1], with a guest on 1 of 16 Ru sites", "The ideal strength of hcp Ru in tension along [0 0 0 1], by its share of Sn on Ru sites"], "definition": "The crystal is stretched along [0 0 0 1], which is z, with its atoms and the other five stresses relaxed. The x axis is along [2 -1 -1 0]. The guests form an ordered, neutral superlattice, whether or not so much would dissolve. Its planes of guests can set the peak, so a random solution's strength may be quite different. The ideal strength is the first peak of the true stress against the engineering strain, along a path that keeps the cell's periodicity and the symmetry that the load leaves. It is an upper bound for a crystal with no defects, and real ones usually fail far below it.", "method": "r²SCAN, PBEsol and RPBE each relaxed the crystal and followed its own path, in VASP 6.6.1 (a patched build), in a cell of 16 atoms with 486 k-points and Methfessel–Paxton smearing of 0.2 eV. All values are from plane waves to 600 eV and the PAW datasets Ru_sv_GW and Sn_d_GW. Stresses were corrected for the basis's Pulay stress. An optimiser of ours relaxed whatever the load's symmetry leaves free, until what was left should change the stress by about 1% or 0.02 GPa, though a point, even the peak, can be some 6% high where the crystal is about to give way. The highest point was then nudged, within that symmetry, and relaxed again more tightly. A fall of under 2% or 0.12 GPa isn't counted as a peak. The peak is the highest calculated point, so its strain can be off by half a step, and its stress can be about 2% low. The runs had no spin. With no load, the cell was also relaxed from a shake, which found nothing over 0.015 eV lower. The pure host that it's compared with was followed in the same supercell, with only the symmetry of the guest's site, so that it too can give way by a soft phonon that those allow. The pure host's path, on its own usual k-mesh, was tested near its highest stress, and further back if it was unstable there. The test took the phonons by finite displacements (Phonopy), at the 18 wavevectors of a supercell of 36 atoms with 216 k-points, and long waves in every direction from the elastic constants under that stress. It misses instabilities at other wavevectors, and any that has healed by that strain. Wavevectors are in the conventional cell's reciprocal vectors. There is no spin–orbit coupling, zero-point motion or temperature.", "known_errors": "Values of this sort haven't been checked against measurements. In a sample of cases, a finer k-mesh with less smearing moved most peaks by under 1%, but several metals' by up to 7%. Where a curve pauses, the mesh can also decide whether that pause counts as the first peak, and so change the value severalfold. Single points in a second code, our DFT code, on the same structures gave most peak stresses within 2%, and all over 1 GPa within 6%. A metal's first slope is less certain than its peak. In tests of a metal with a guest, the finer mesh moved changes from the pure host of under 20% by up to 2 percentage points, so a smaller change means little.", "doubts": ["Some of these results are doubtful; see the notes after them."], "peak_stress_GPa": {"r2SCAN": 31.4, "PBEsol": 33.9, "RPBE": 27.9}, "agreement": "The methods span 6 GPa, or 19% of their mean size.", "strain_at_the_peak_percent": {"r2SCAN": 11.2, "PBEsol": 12.5, "RPBE": 12.5}, "how_the_path_ends": {"r2SCAN, PBEsol and RPBE": "The stress passes through a smooth peak."}, "earlier_instability": "Whether a distortion that the path forbids sets in earlier wasn't tested. In r²SCAN, in the pure host, the path becomes unstable at about 7.2% strain and 34.7 GPa, which is 65% of its highest stress of 53.2 in its own cell, by a soft phonon at q = (0, 0.333, 0). So the guest's cell may not reach its peak either.", "pure_host_peak_stress_on_the_same_k_points_GPa": {"r2SCAN": 45.5, "PBEsol": 47.7, "RPBE": 39.8}, "change_from_the_pure_host_percent": {"r2SCAN": -31.0, "PBEsol": -28.8, "RPBE": -30.1}, "agreement_on_the_change": "The methods agree on the sign. They span 2.2 percentage points, or 7% of their mean size.", "unstrained_crystal": {"space_group": "P-6m2 (187)", "conventional_cell_to_which_the_indices_refer_as_a_mean_over_the_supercell": {"r2SCAN": {"a_ang": 2.726, "c_ang": 4.313, "gamma": 120.0}, "PBEsol": {"a_ang": 2.713, "c_ang": 4.298, "gamma": 120.0}, "RPBE": {"a_ang": 2.758, "c_ang": 4.366, "gamma": 120.0}}, "volume_that_the_guest_adds_good_to_about_1_r2SCAN_ang3": 6.2, "structure_r2SCAN": {"cell_ang": [[5.452, 0.0, 0.0], [-2.726, 4.721, 0.0], [0.0, 0.0, 8.626]], "atoms_ang": ["Ru 1.388 0.772 3.308", "Ru 0.000 1.574 5.391", "Ru 1.388 0.772 7.475", "Ru -1.384 3.923 1.078", "Ru 0.000 3.177 3.308", "Ru -1.392 3.918 5.391", "Ru 0.000 3.177 7.475", "Ru 2.726 1.598 1.078", "Ru 4.064 0.772 3.308", "Ru 2.726 1.608 5.391", "Ru 4.064 0.772 7.475", "Ru 1.384 3.923 1.078", "Ru 2.726 3.148 3.239", "Ru 1.392 3.918 5.391", "Ru 2.726 3.148 7.544", "Sn 0.000 1.574 1.078"]}}, "path_r2SCAN": {"columns": ["strain_percent", "stress_GPa", "energy_meV_per_atom", "volume_change_percent", "strain_along_x_percent", "strain_along_y_percent", "the_Ru–Ru_bond_that_stretches_most_ang"], "rows": ["0.0 | -0.01 | 0.0 | 0.0 | 0.0 | 0.0 | 2.647", "1.0 | 4.72 | 2.0 | 0.5 | -0.2 | -0.2 | 2.662", "2.5 | 11.2 | 12.2 | 1.3 | -0.6 | -0.6 | 2.685", "5.0 | 20.7 | 46.3 | 2.7 | -1.1 | -1.1 | 2.726", "7.5 | 27.8 | 97.6 | 4.3 | -1.5 | -1.5 | 2.779", "8.8 | 30.1 | 128.0 | 5.0 | -1.7 | -1.7 | 2.828", "10.0 | 31.1 | 160.2 | 5.7 | -2.0 | -2.0 | 2.886", "11.2 | 31.4 | 192.2 | 6.4 | -2.2 | -2.2 | 2.955", "12.5 | 31.1 | 225.0 | 7.2 | -2.4 | -2.4 | 3.01", "15.0 | 30.6 | 288.0 | 8.6 | -2.8 | -2.8 | 3.106", "17.5 | 29.1 | 348.4 | 10.0 | -3.2 | -3.2 | 3.192"]}, "path_PBEsol_strain_percent_and_stress_GPa": "0.0 0.0; 1.0 4.85; 2.5 11.6; 5.0 21.3; 7.5 28.9; 10.0 33.2; 12.5 33.9; 15.0 33.5; 17.5 32.1", "path_RPBE_strain_percent_and_stress_GPa": "0.0 0.0; 1.0 4.14; 2.5 9.88; 5.0 18.2; 7.5 24.4; 10.0 27.6; 12.5 27.9; 15.0 27.4; 17.5 26.1", "at_the_highest_stress_r2SCAN": {"space_group": "P-6m2 (187)", "stresses_xx_yy_zz_yz_xz_xy_GPa_tension_positive": [0.0, 0.0, 31.4, 0.0, 0.0, 0.0], "bonds_in_the_cell_with_their_lengths_unstrained_and_here_ang": ["6 Ru–Ru: 2.65 to 2.96", "12 Ru–Ru: 2.73 to 3.04", "6 Ru–Sn: 2.75 to 3.05", "6 Ru–Ru: 2.66 to 2.73", "12 Ru–Ru: 2.61 to 2.67", "6 Ru–Ru: 2.63 to 2.68", "3 Ru–Ru: 2.68 to 2.66", "5 more sets", "3 Ru–Ru: 2.67 to 2.60", "6 Ru–Ru: 2.78 to 2.70", "3 Ru–Ru: 2.77 to 2.67"], "structure": {"cell_ang": [[5.333, 0.0, 0.0], [-2.667, 4.619, 0.0], [0.0, 0.0, 9.595]], "atoms_ang": ["Ru 1.350 0.760 3.822", "Ru 0.000 1.540 5.997", "Ru 1.350 0.760 8.172", "Ru -1.335 3.848 1.199", "Ru 0.000 3.098 3.822", "Ru -1.366 3.830 5.997", "Ru 0.000 3.098 8.172", "Ru 2.667 1.542 1.199", "Ru 3.983 0.760 3.822", "Ru 2.667 1.578 5.997", "Ru 3.983 0.760 8.172", "Ru 1.335 3.848 1.199", "Ru 2.667 3.079 3.451", "Ru 1.366 3.830 5.997", "Ru 2.667 3.079 8.542", "Sn 0.000 1.540 1.199"]}}, "notes_on_the_results": {"doubts": ["At the highest stress, r²SCAN has a state with moments of up to 0.36 μB that is 7.0 meV an atom lower. On the same structure its stress is about 30.3 GPa, against 31.4 without spin."]}, "run_times": ["r²SCAN relaxation of the crystal, in VASP, 2 runs (2 atoms): 38 to 491 s each on 16 vCPUs (AMD EPYC).", "r²SCAN relaxations of the crystal with its guest, in VASP (16 atoms): 4,479 s on 32 vCPUs (Intel Xeon).", "r²SCAN relaxations along the path, in VASP, 13 runs (16 atoms): 1,295 to 2,085 s each on 32 vCPUs (AMD EPYC, Intel Xeon).", "r²SCAN relaxations along the path, in VASP (2 atoms): 994 s on 16 vCPUs (AMD EPYC).", "r²SCAN phonons and stiffness of the unstrained crystal, in VASP (36 atoms): 9,406 s on 32 vCPUs (AMD EPYC).", "r²SCAN phonons and stiffness of the strained crystal, in VASP, 4 runs (36 atoms): 5,567 to 13,178 s each on 32 vCPUs (AMD EPYC, Intel Xeon).", "r²SCAN relaxation of the crystal, in VASP (16 atoms): 401 s on 32 vCPUs (Intel Xeon).", "r²SCAN single point at the peak, and a trial of moments, in VASP (16 atoms): 1,074 s on 32 vCPUs (Intel Xeon).", "PBEsol relaxation of the crystal, in VASP, 2 runs (16 atoms): 425 to 1,020 s each on 32 vCPUs (AMD EPYC).", "PBEsol relaxations along the path, in VASP, 9 runs (16 atoms): 621 to 1,646 s each on 32 vCPUs (AMD EPYC, Intel Xeon).", "RPBE relaxation of the crystal, in VASP, 2 runs (16 atoms): 313 to 862 s each on 32 vCPUs (AMD EPYC).", "RPBE relaxations along the path, in VASP, 9 runs (16 atoms): 1,209 to 1,871 s each on 32 vCPUs (AMD EPYC, Intel Xeon)."]}